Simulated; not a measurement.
{"material": "amorphous Si₅₉Y₄₁ oxynitride with 29% N", "family": "silicate, aluminate and oxynitride glasses", "design": {"Al": 0, "Mg": 0, "Sr": 0, "La": 0, "Y": 41, "Sc": 0, "Ta": 0, "Ti": 0, "nitrogen": 29}, "nominal_atomic_percent": {"Si": 22.98, "Y": 15.97, "O": 43.35, "N": 17.71}, "method": "One small cell of this glass, which a learned potential quenched from the melt. r²SCAN in the DFT code relaxed the atoms without spin, in a cell whose volume the potential had set, and HSE06 was run on the result. A gap lies between a cell's highest filled and lowest empty levels at Γ, so tail and defect states count. The formation energy is from the elements' crystals and O₂ and N₂ molecules, with no correction. The quench is many orders of magnitude faster than any real melt's, and the glass has no hydrogen or pores, so a deposited film may be denser or lighter. This composition may crystallise, unmix or lose nitrogen when it is really melted.", "check_against_measurements": "None of these values has been checked against measurements.", "atoms_in_the_cell": {"N": 15, "O": 35, "Si": 19, "Y": 13}, "shows_crystalline_order": false, "formation_energy_ev_per_atom": -2.68, "r2scan_gap_ev": 3.395, "hse06_gap_ev": 4.301, "relaxation": {"converged": true, "steps": 7, "energy_change_ev": -0.14, "largest_force_left_ev_per_angstrom": 0.048}, "structure_from_the_learned_potential": {"cubic_cell_side_angstrom": 10.218, "positions_angstrom": {"N": [[9.652, 3.822, 6.803], [4.655, 3.051, 7.169], [6.663, 6.286, 3.206], [1.01, 5.284, 10.108], [3.457, 2.924, 2.153], [8.116, 5.69, 5.665], [6.187, 7.796, 5.068], [2.02, 4.598, 7.479], [0.648, 2.654, 9.071], [8.316, 2.871, 10.154], [1.078, 2.071, 6.31], [0.657, 6.381, 5.586], [9.549, 6.871, 8.11], [8.888, 8.468, 5.978], [3.347, 3.669, 9.701]], "O": [[8.844, 3.104, 4.26], [7.498, 5.916, 0.726], [0.47, 5.477, 2.763], [6.662, 8.381, 7.592], [8.852, 1.27, 7.741], [6.062, 4.319, 8.971], [6.909, 3.844, 2.126], [7.721, 9.054, 0.095], [2.027, 7.446, 8.847], [5.619, 2.268, 0.419], [0.168, 2.734, 1.604], [5.057, 0.735, 2.889], [5.439, 5.126, 5.384], [10.078, 7.917, 3.57], [4.047, 9.127, 7.196], [1.656, 3.975, 4.651], [9.51, 0.239, 4.001], [7.283, 9.105, 2.896], [1.375, 9.25, 5.204], [4.911, 5.584, 1.186], [4.874, 8.324, 2.485], [2.428, 6.9, 3.461], [0.09, 7.958, 0.16], [7.054, 3.165, 6.022], [1.502, 9.595, 1.952], [9.957, 0.487, 0.151], [4.954, 8.398, 9.597], [6.866, 0.136, 5.782], [5.117, 2.671, 4.441], [4.372, 5.856, 8.094], [7.526, 1.237, 1.857], [2.864, 1.131, 4.221], [5.886, 0.421, 8.68], [3.537, 0.837, 0.237], [1.06, 9.918, 8.092]], "Si": [[7.157, 8.806, 6.019], [4.064, 1.918, 3.388], [4.481, 4.227, 8.403], [1.169, 3.86, 6.2], [0.575, 6.785, 9.297], [5.297, 9.225, 8.221], [1.7, 4.046, 9.06], [10.016, 9.094, 4.779], [7.112, 2.589, 1.071], [8.497, 3.98, 5.602], [6.641, 6.139, 4.91], [3.901, 2.39, 0.57], [6.217, 7.97, 3.328], [5.411, 3.541, 5.79], [9.42, 6.736, 6.414], [0.868, 6.562, 3.913], [10.114, 2.278, 7.531], [6.375, 5.397, 1.819], [9.87, 2.111, 0.155]], "Y": [[2.948, 9.112, 3.309], [9.111, 9.292, 8.598], [2.664, 6.716, 6.972], [9.269, 9.259, 1.731], [9.39, 4.803, 1.195], [2.435, 0.391, 6.589], [6.211, 6.551, 9.27], [0.759, 2.179, 3.75], [6.853, 2.306, 8.252], [5.861, 9.934, 0.944], [2.785, 5.114, 1.776], [7.258, 1.284, 4.033], [1.928, 9.531, 10.029]]}}, "structure_relaxed_by_dft": {"cubic_cell_side_angstrom": 10.218, "positions_angstrom": {"N": [[9.634, 3.834, 6.833], [4.65, 3.057, 7.187], [6.62, 6.278, 3.2], [1.029, 5.287, 10.101], [3.458, 2.925, 2.149], [8.095, 5.685, 5.657], [6.18, 7.792, 5.06], [2.014, 4.61, 7.479], [0.641, 2.662, 9.069], [8.311, 2.86, 10.154], [1.06, 2.095, 6.307], [0.65, 6.402, 5.608], [9.495, 6.86, 8.123], [8.88, 8.449, 5.98], [3.358, 3.677, 9.696]], "O": [[8.84, 3.115, 4.274], [7.499, 5.921, 0.736], [0.47, 5.512, 2.748], [6.674, 8.397, 7.593], [8.831, 1.277, 7.754], [6.067, 4.319, 8.991], [6.872, 3.839, 2.111], [7.741, 9.008, 0.112], [1.988, 7.42, 8.732], [5.611, 2.243, 0.42], [0.159, 2.765, 1.599], [5.013, 0.711, 2.896], [5.412, 5.115, 5.376], [10.097, 7.923, 3.573], [4.059, 9.172, 7.204], [1.633, 3.997, 4.667], [9.501, 0.232, 4.017], [7.289, 9.084, 2.887], [1.374, 9.273, 5.208], [4.903, 5.608, 1.169], [4.873, 8.324, 2.464], [2.445, 6.892, 3.542], [0.127, 7.941, 0.135], [7.048, 3.168, 6.033], [1.575, 9.543, 1.938], [9.97, 0.484, 0.192], [4.991, 8.391, 9.586], [6.85, 0.125, 5.769], [5.117, 2.665, 4.45], [4.407, 5.855, 8.076], [7.508, 1.245, 1.871], [2.851, 1.16, 4.227], [5.906, 0.422, 8.707], [3.499, 0.862, 0.182], [1.055, 9.969, 8.116]], "Si": [[7.158, 8.803, 6.02], [4.059, 1.918, 3.395], [4.497, 4.237, 8.415], [1.15, 3.866, 6.214], [0.568, 6.768, 9.258], [5.304, 9.237, 8.221], [1.707, 4.041, 9.059], [10.013, 9.085, 4.788], [7.101, 2.587, 1.068], [8.491, 3.979, 5.63], [6.621, 6.128, 4.903], [3.898, 2.389, 0.56], [6.205, 7.964, 3.314], [5.403, 3.535, 5.805], [9.4, 6.723, 6.422], [0.87, 6.565, 3.93], [10.1, 2.272, 7.53], [6.363, 5.391, 1.802], [9.872, 2.105, 0.16]], "Y": [[2.965, 9.143, 3.362], [9.125, 9.295, 8.598], [2.719, 6.675, 6.893], [9.29, 9.215, 1.717], [9.405, 4.802, 1.187], [2.416, 0.425, 6.622], [6.284, 6.545, 9.226], [0.765, 2.205, 3.779], [6.854, 2.314, 8.254], [5.891, 9.912, 0.94], [2.784, 5.132, 1.754], [7.29, 1.282, 4.045], [1.977, 9.488, 10.002]]}}, "run_times": ["a learned potential's quench at 7 K/ps in LAMMPS, 4 melts to a run, 4 runs (398 atoms): 3,641 to 5,373 s each on 4 vCPUs (AMD EPYC, Intel Xeon).", "a learned potential's quench of 6 small cells in LAMMPS (82 atoms): 264 s on 4 vCPUs (AMD EPYC).", "r²SCAN relaxation, 6 runs (80 to 82 atoms): 18 to 67 s each on 16 vCPUs (AMD EPYC, Intel Xeon).", "r²SCAN single point, 6 runs (80 to 82 atoms): 5 to 12 s each on 16 vCPUs (AMD EPYC, Intel Xeon).", "HSE06 single point, 6 runs (80 to 82 atoms): 13 to 27 s each on 16 vCPUs (AMD EPYC, Intel Xeon)."]}